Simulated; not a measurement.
{"series": "Adsorption of the hydrides of C, N, O and F on Si₀.₅Ge₀.₅(100)-(2×1), with one H on each dimer atom", "what_changes": "the element", "about": "These values are gathered from the members' own records, and the series may have further members that aren't given here. A pair of members is compared in the methods that have both. The methods disagree on it if two put it in opposite orders, each by more than any stated margin, and it's otherwise too close to tell if one is within that margin. Signs are counted likewise. A percentage is null where the mean size is within the margin. Agreement between methods doesn't show that they're right.", "quantities": [{"quantity": "adsorption energy, in eV", "methods_and_checks": ["Plane-wave PAW DFT, with one adsorbate in a periodic slab's cell. A learned potential proposed the poses, r²SCAN+rVV10 relaxed the best, and the other functionals took its lowest structure, which they relaxed again on metals and left as it was elsewhere, so another form may be lower in them. Each value is for the lowest structure found in which the adsorbate stays whole, counted from the clean slab and the free adsorbate, and is negative for binding. A member that reacted in every start, or in effect in its lowest structure, is missing. Reactions weren't searched for and no barrier was calculated, so a member with no remark on a lower product may be only metastable too. Members can also differ in their cell, as each one's coverage shows, and unlike surfaces in their slab's thickness and in how fully they're ended."], "members": [{"member": "CH4", "note": "0.8 per nm²; no bond to the surface; its class is unchecked against measurements", "r²SCAN+rVV10": -0.13, "rev-vdW-DF2": -0.13, "RPBE-D3": -0.14, "HSE06-D3": -0.18, "ωB97M-V": -0.17}, {"member": "NH3", "note": "0.8 per nm²; no bond to the surface; its class is unchecked against measurements", "r²SCAN+rVV10": -0.27, "rev-vdW-DF2": -0.25, "RPBE-D3": -0.24, "HSE06-D3": -0.28, "ωB97M-V": -0.32}, {"member": "H2O", "note": "0.8 per nm²; no bond to the surface; its class is unchecked against measurements", "r²SCAN+rVV10": -0.26, "rev-vdW-DF2": -0.22, "RPBE-D3": -0.2, "HSE06-D3": -0.24, "ωB97M-V": -0.27}, {"member": "HF", "note": "0.8 per nm²; no bond to the surface; its class is unchecked against measurements", "r²SCAN+rVV10": -0.24, "rev-vdW-DF2": -0.2, "RPBE-D3": -0.16, "HSE06-D3": -0.19, "ωB97M-V": -0.21}], "agreement": {"margin": 0.05, "all methods": {"on_each_member's_sign": {"agree": 4, "disagree": 0}, "on_each_pair's_order": {"agree": 2, "disagree": 0, "too_close_to_tell": 4}}, "rev-vdW-DF2 against r²SCAN+rVV10": {"on_each_member's_sign": {"agree": 4, "disagree": 0}, "on_each_pair's_order": {"agree": 3, "disagree": 0, "too_close_to_tell": 3}, "mean_difference": 0.025, "mean_absolute_difference_as_percent_of_the_mean_size": 11.1, "mean_absolute_difference_in_changes_between_members_as_percent_of_their_mean_size": 31.8}, "RPBE-D3 against r²SCAN+rVV10": {"on_each_member's_sign": {"agree": 4, "disagree": 0}, "on_each_pair's_order": {"agree": 2, "disagree": 0, "too_close_to_tell": 4}, "mean_difference": 0.04, "mean_absolute_difference_as_percent_of_the_mean_size": 20.0, "mean_absolute_difference_in_changes_between_members_as_percent_of_their_mean_size": 68.2}, "HSE06-D3 against r²SCAN+rVV10": {"on_each_member's_sign": {"agree": 4, "disagree": 0}, "on_each_pair's_order": {"agree": 2, "disagree": 0, "too_close_to_tell": 4}, "mean_difference": 0.0025, "mean_absolute_difference_as_percent_of_the_mean_size": 14.4, "mean_absolute_difference_in_changes_between_members_as_percent_of_their_mean_size": 75.0}, "ωB97M-V against r²SCAN+rVV10": {"on_each_member's_sign": {"agree": 4, "disagree": 0}, "on_each_pair's_order": {"agree": 2, "disagree": 0, "too_close_to_tell": 4}, "mean_difference": -0.0175, "mean_absolute_difference_as_percent_of_the_mean_size": 14.4, "mean_absolute_difference_in_changes_between_members_as_percent_of_their_mean_size": 61.4}}}]}